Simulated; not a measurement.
{"material": "amorphous Si₅₄Mg₄₀Ti₆ oxynitride with 25% N", "family": "silicate, aluminate and oxynitride glasses", "design": {"Al": 0, "Mg": 40, "Sr": 0, "La": 0, "Y": 0, "Sc": 0, "Ta": 0, "Ti": 6, "nitrogen": 25}, "nominal_atomic_percent": {"Si": 22.29, "Mg": 16.51, "Ti": 2.48, "O": 44.04, "N": 14.68}, "method": "One small cell of this glass, which a learned potential quenched from the melt. r²SCAN in the DFT code relaxed the atoms without spin, in a cell whose volume the potential had set, and HSE06 was run on the result. A gap lies between a cell's highest filled and lowest empty levels at Γ, so tail and defect states count. The formation energy is from the elements' crystals and O₂ and N₂ molecules, with no correction. The quench is many orders of magnitude faster than any real melt's, and the glass has no hydrogen or pores, so a deposited film may be denser or lighter. This composition may crystallise, unmix or lose nitrogen when it is really melted.", "check_against_measurements": "None of these values has been checked against measurements.", "atoms_in_the_cell": {"Mg": 13, "N": 12, "O": 35, "Si": 18, "Ti": 2}, "shows_crystalline_order": false, "formation_energy_ev_per_atom": -2.408, "r2scan_gap_ev": 2.619, "hse06_gap_ev": 3.838, "relaxation": {"converged": true, "steps": 7, "energy_change_ev": -0.12, "largest_force_left_ev_per_angstrom": 0.024}, "structure_from_the_learned_potential": {"cubic_cell_side_angstrom": 9.939, "positions_angstrom": {"Mg": [[4.332, 1.466, 4.611], [0.871, 7.892, 4.766], [2.565, 8.481, 1.842], [2.692, 2.014, 2.26], [4.824, 6.824, 2.149], [8.814, 2.273, 7.51], [7.299, 6.254, 3.446], [7.314, 0.103, 5.365], [9.511, 6.327, 1.496], [8.327, 1.935, 1.162], [4.164, 3.623, 9.492], [1.1, 5.91, 6.883], [2.389, 2.67, 6.847]], "N": [[7.638, 1.279, 8.903], [5.429, 5.311, 9.12], [8.715, 8.856, 7.222], [0.061, 6.768, 8.81], [0.312, 2.216, 0.284], [7.675, 6.047, 7.483], [6.216, 3.096, 0.505], [6.069, 5.221, 1.997], [9.9, 2.958, 4.175], [6.051, 9.61, 7.329], [2.314, 2.167, 4.334], [3.6, 3.769, 1.583]], "O": [[7.083, 7.825, 5.407], [0.571, 1.701, 6.644], [6.102, 0.108, 3.867], [1.142, 4.813, 0.749], [2.957, 6.536, 1.659], [6.415, 0.533, 1.128], [1.85, 4.856, 3.329], [7.482, 2.087, 5.924], [0.767, 8.088, 2.743], [4.726, 1.36, 9.073], [9.681, 4.147, 8.408], [9.367, 0.226, 1.653], [5.148, 6.563, 6.674], [5.39, 6.695, 3.995], [4.31, 8.678, 5.364], [8.074, 5.276, 0.157], [9.262, 9.712, 4.251], [0.595, 9.418, 9.346], [8.207, 7.792, 2.474], [1.875, 9.558, 5.255], [2.334, 3.447, 8.698], [5.935, 4.053, 6.838], [5.403, 3.151, 4.388], [4.115, 1.631, 6.567], [4.535, 8.77, 2.027], [2.063, 0.388, 1.372], [1.727, 4.329, 5.914], [8.943, 5.205, 2.9], [7.605, 2.849, 2.734], [2.202, 7.305, 6.244], [7.584, 4.474, 4.808], [9.554, 6.752, 5.696], [4.52, 1.474, 2.535], [7.968, 8.591, 9.5], [3.308, 9.412, 7.662]], "Si": [[8.819, 5.592, 8.667], [9.272, 8.948, 2.769], [5.421, 7.481, 5.372], [9.448, 8.357, 8.756], [6.471, 4.816, 0.398], [6.573, 3.376, 5.513], [6.21, 1.563, 9.773], [0.95, 3.597, 9.543], [8.272, 7.336, 6.47], [4.62, 0.495, 7.619], [1.495, 3.701, 4.428], [0.682, 0.612, 0.577], [2.463, 5.002, 1.813], [6.007, 5.524, 7.577], [5.45, 0.115, 2.404], [8.582, 3.817, 3.602], [7.423, 9.616, 8.277], [2.909, 8.731, 6.235]], "Ti": [[5.437, 3.477, 2.41], [0.687, 1.216, 4.932]]}}, "structure_relaxed_by_dft": {"cubic_cell_side_angstrom": 9.939, "positions_angstrom": {"Mg": [[4.299, 1.509, 4.614], [0.835, 7.962, 4.782], [2.572, 8.459, 1.804], [2.711, 1.993, 2.245], [4.842, 6.829, 2.167], [8.782, 2.271, 7.485], [7.318, 6.244, 3.492], [7.337, 0.083, 5.353], [9.519, 6.309, 1.498], [8.314, 1.884, 1.209], [4.14, 3.601, 9.505], [1.1, 5.936, 6.878], [2.385, 2.68, 6.824]], "N": [[7.648, 1.271, 8.904], [5.417, 5.285, 9.117], [8.709, 8.874, 7.228], [0.073, 6.777, 8.804], [0.319, 2.223, 0.317], [7.658, 6.071, 7.502], [6.242, 3.094, 0.528], [6.067, 5.202, 1.989], [9.906, 2.972, 4.174], [6.041, 9.607, 7.339], [2.329, 2.218, 4.355], [3.581, 3.748, 1.587]], "O": [[7.078, 7.816, 5.421], [0.568, 1.702, 6.642], [6.182, 0.051, 3.826], [1.14, 4.816, 0.76], [2.981, 6.522, 1.642], [6.402, 0.524, 1.122], [1.839, 4.895, 3.33], [7.469, 2.069, 5.916], [0.776, 8.066, 2.714], [4.735, 1.401, 9.058], [9.662, 4.155, 8.425], [9.369, 0.2, 1.647], [5.126, 6.55, 6.671], [5.405, 6.688, 4.001], [4.312, 8.665, 5.349], [8.063, 5.312, 0.169], [9.292, 9.676, 4.24], [0.592, 9.431, 9.336], [8.209, 7.772, 2.475], [1.917, 9.613, 5.231], [2.308, 3.459, 8.683], [5.958, 4.044, 6.834], [5.408, 3.15, 4.379], [4.121, 1.644, 6.564], [4.535, 8.757, 2.022], [2.061, 0.366, 1.371], [1.705, 4.346, 5.922], [8.923, 5.185, 2.878], [7.602, 2.812, 2.765], [2.167, 7.36, 6.239], [7.587, 4.466, 4.806], [9.535, 6.767, 5.689], [4.507, 1.431, 2.586], [7.97, 8.582, 9.512], [3.307, 9.43, 7.653]], "Si": [[8.81, 5.611, 8.675], [9.282, 8.922, 2.759], [5.419, 7.47, 5.376], [9.443, 8.366, 8.758], [6.471, 4.804, 0.386], [6.576, 3.365, 5.499], [6.224, 1.562, 9.772], [0.938, 3.599, 9.553], [8.264, 7.353, 6.48], [4.622, 0.511, 7.62], [1.484, 3.734, 4.424], [0.682, 0.613, 0.582], [2.474, 4.995, 1.819], [5.994, 5.516, 7.575], [5.446, 0.105, 2.409], [8.575, 3.8, 3.604], [7.413, 9.601, 8.278], [2.919, 8.76, 6.22]], "Ti": [[5.469, 3.489, 2.405], [0.709, 1.246, 4.923]]}}, "run_times": ["a learned potential's quench at 7 K/ps in LAMMPS, 4 melts to a run, 4 runs (395 to 397 atoms): 3,878 to 3,921 s each on 4 vCPUs (AMD EPYC).", "a learned potential's quench of 6 small cells in LAMMPS (80 atoms): 218 s on 4 vCPUs (AMD EPYC).", "r²SCAN relaxation, 6 runs (80 to 82 atoms): 19 to 42 s each on 16 vCPUs (AMD EPYC, Intel Xeon).", "r²SCAN single point, 6 runs (80 to 82 atoms): 6 to 24 s each on 16 vCPUs (AMD EPYC, Intel Xeon).", "HSE06 single point, 6 runs (80 to 82 atoms): 14 to 31 s each on 16 vCPUs (AMD EPYC, Intel Xeon)."]}